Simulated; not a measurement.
{"series": "Au in place of Nb at the dislocations of Nb", "what_changes": "the dislocation", "about": "These values are gathered from the members' own records, and the series may have further members that aren't given here. A pair of members is compared in the methods that have both. The methods disagree on it if two put it in opposite orders, each by more than any stated margin, and it's otherwise too close to tell if one is within that margin. Signs are counted likewise. A percentage is null where the mean size is within the margin. Agreement between methods doesn't show that they're right.", "quantities": [{"quantity": "the binding energy at the best place found, in eV (positive for attraction)", "methods_and_checks": ["Plane-wave PAW DFT, on periodic arrays of dislocations 1 to 4 nm apart. PBEsol relaxed the structures, or RPBE those of Fe, Co and Ni, and the other methods are single points. This kind of calculation narrowly missed its check against measurements. r²SCAN gave 9 of 13 bindings within a factor of 1.5 (median error 18%), while H in Al, N in Fe, O in Ta and Ag in Al were 36 to 70% too weak. Differences between like cases had 13 of 16 signs right, but a median error of 53%, where 50% was allowed. That covers only the hosts Al, Fe, Ni, Cu, Ag, Ta and W."], "members": [{"member": "1/2⟨111⟩ edge dislocation", "note": "Its record lists doubts.", "PBEsol": 0.0, "r²SCAN": 0.0, "RPBE": 0.01}, {"member": "1/2⟨111⟩ screw dislocation", "note": "Its record lists doubts.", "PBEsol": -0.12, "r²SCAN": -0.1, "RPBE": -0.09}, {"member": "1/2⟨111⟩ 71° mixed dislocation", "note": "Its record lists doubts.", "PBEsol": -0.06, "r²SCAN": -0.05, "RPBE": -0.02}], "agreement": {"margin": 0.03, "all methods": {"on_each_member's_sign": {"agree": 1, "disagree": 0, "too_close_to_tell": 2}, "on_each_pair's_order": {"agree": 2, "disagree": 0, "too_close_to_tell": 1}}, "r²SCAN against PBEsol": {"on_each_member's_sign": {"agree": 2, "disagree": 0, "too_close_to_tell": 1}, "on_each_pair's_order": {"agree": 3, "disagree": 0}, "mean_difference": 0.01, "mean_absolute_difference_as_percent_of_the_mean_size": 16.7, "mean_absolute_difference_in_changes_between_members_as_percent_of_their_mean_size": 16.7}, "RPBE against PBEsol": {"on_each_member's_sign": {"agree": 1, "disagree": 0, "too_close_to_tell": 2}, "on_each_pair's_order": {"agree": 2, "disagree": 0, "too_close_to_tell": 1}, "mean_difference": 0.0267, "mean_absolute_difference_as_percent_of_the_mean_size": 44.4, "mean_absolute_difference_in_changes_between_members_as_percent_of_their_mean_size": 25.0}}}]}